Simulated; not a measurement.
{"material": "F-43m InP(100) on I-42m Cu₂CdGeSe₄(001)", "family": "junctions of semiconductors and insulators", "design": {"substrate": "Cu2CdGeSe4", "film": "InP", "fit": 1}, "method": "One abrupt interface between two stoichiometric slabs in vacuum, at 0 K, with the film strained to the substrate. Indices are on the axes of each space group's standard setting. Each crystal was relaxed beforehand in r²SCAN+rVV10 in VASP. The learned potential PET-MAD ranked its faces and endings, and with D3 chose the arrangement, and but for magnetic metals and some other magnets set the film's thinning and inner displacements and each slab's far face, which DFT holds as they are. r²SCAN+rVV10 in our DFT code (PAW, 480 eV, dipole correction) relaxed up to 6 Å on each side of the interface, and the same atoms of each slab alone, for up to three pairs of endings. The values are those of the pair with the highest work of separation less the cost of its two cuts, which is the potential's less what the bare slabs gain in DFT. Band edges are those of the unstrained bulk crystals in HSE06, plus any spin–orbit shift from r²SCAN in VASP, lined up by the atoms' potentials in each slab's middle, and followed to the interface along any field there.", "check_against_measurements": {"summary": "The valence offsets were compared with published measurements on 103 pairs, whatever face was measured, and the conduction offsets on 40, many of them derived from measured gaps. They were 0.91 and 0.93 eV off (root mean square). Half of the valence offsets were within 0.38 eV, but 19 missed by over 1 eV, and the worst by 3.9 eV. Sorted afterwards, those with a face that is said to be made neutral by a partly filled plane, or with a warning of a field, did no better than predicting no change, and those with a gap of over 6 eV were about 1.2 eV off. The work and the dipole are unchecked. About a fifth of the library was added after this comparison: most of its magnets, ordered alloys and semimetals, every crystal of over 24 atoms, and those with Pr, Nd or a noble gas.", "properties": {"valence offset": {"bar": "missed, with a mean error in a change of 0.92 eV, against a bar of 0.35 and 1.76 for predicting no change", "least_change_taken_as_resolved": "0.95 eV"}, "conduction offset": {"bar": "missed, with a mean error in a change of 0.70 eV, against a bar of 0.35 and 1.42 for predicting no change", "least_change_taken_as_resolved": "0.95 eV"}}}, "warnings": ["Nothing tests how far the two crystals would react in time, or whether this interface could be grown. Other faces, endings or oxygen contents can give very different values."], "caution": "Some of these results are doubtful; see the notes after them.", "substrate": {"formula": "Cu2CdGeSe4", "space_group": "I-42m", "lattice_lengths_A": [5.754, 5.754, 11.037], "face": "(001)", "cells_in_the_ending": 1, "outer_planes_before_relaxing": "Cu, Se₂ at 1.3 Å, CdGe at 2.8 Å (the cut goes through a plane of Cu₂, and leaves it partly filled, with Cu)", "on_the_relaxed_bare_face": "each element's outermost atom lies at a depth of 0.0 Å for Cu, 0.1 Å for Se, 1.5 Å for Cd and 1.6 Å for Ge", "hse06_gap_eV": 0.83, "r2scan_rvv10_gap_without_spin_orbit_coupling_eV": 0.17, "spin_orbit_coupling_included": true, "bare_ionisation_energy_eV": 5.3, "bare_electron_affinity_eV": 4.47}, "film": {"formula": "InP", "space_group": "F-43m", "lattice_lengths_A": [5.886, 5.886, 5.886], "face": "(100)", "cells_in_the_ending": 2, "outer_planes_before_relaxing": "In, P₂ at 1.5 Å, In₂ at 2.9 Å", "on_the_relaxed_bare_face": "each element's outermost atom lies at a depth of 0.0 Å for In and 0.3 Å for P", "note": "The lattice lengths are the unstrained crystal's, and the bare levels the strained film's.", "hse06_gap_eV": 1.38, "r2scan_rvv10_gap_without_spin_orbit_coupling_eV": 1.06, "spin_orbit_coupling_included": true, "bare_ionisation_energy_eV": 5.02, "bare_electron_affinity_eV": 3.64}, "fit": "2 cells of InP(100) on 1 of Cu₂CdGeSe₄(001), with [001] along [100], in 33.1 Å² and 64 atoms; the film is strained by −2.2% and −2.2% in the plane and +2.6% along its normal", "values": {"valence_offset_eV": 0.59, "conduction_offset_eV": 1.14, "work_of_separation_J_per_m2": 1.37, "shortest_distance_across_A": 2.23, "interface_dipole_eV": 0.31, "alignment": "staggered (type II), with the lower conduction edge in Cu₂CdGeSe₄ and the higher valence edge in InP"}, "standard_errors": {"valence_offset_eV": 0.2, "conduction_offset_eV": 0.2, "interface_dipole_eV": 0.2}, "definitions": {"valence_offset_eV": "The film's valence edge less the substrate's.", "conduction_offset_eV": "The film's conduction edge less the substrate's.", "work_of_separation_J_per_m2": "The energy to part the interface into two relaxed slabs, with the film still strained.", "shortest_distance_across_A": "The shortest distance between an atom of the substrate and one of the film.", "interface_dipole_eV": "How far joining raises the film's levels against the substrate's, from where a common vacuum level puts them.", "standard_errors": "Rough allowances for tied endings, a field in a slab, charge in r²SCAN's bands or a semimetal's gap on the k-mesh. They aren't statistical, and leave out the method's own error."}, "search": ["the learned potential PET-MAD, with D3's dispersion, relaxed 32 placings of 2 pairs of endings, and has a work of separation of 1.38 J/m² for this one", "Cu₂CdGeSe₄ ends, before relaxing and in one cell of its face, in Cu, Se₂ at 1.3 Å, CdGe at 2.8 Å (the cut goes through a plane of Cu₂, and leaves it partly filled, with Cu)", "InP(100) is made neutral by a partly filled outer plane, and ends, before relaxing and in 2 cells of its face, in In, P₂ at 1.5 Å, In₂ at 2.9 Å"], "other_endings": ["in the same DFT with InP ending in P, In₂ at 1.5 Å, P₂ at 2.9 Å, which ranks 0.82 J/m² behind: valence offset +0.28 eV, conduction offset +0.83 eV, dipole +1.56 eV and work of separation 0.89 J/m², with a bare ionisation energy of 6.58 eV for InP and P–Cu nearest across (its joined cell's furthest atom, of Cu, moved 1.82 Å; less sure, for a field in a slab, states deep in a bare slab's gap, a rearranged joined cell and the start of a reaction or of mixing)"], "bonding": "shortest distance across 2.23 Å (P–Cu, the film's atom first); contacts within 1.17 times their covalent radii and 0.7 Å of both atoms' shortest: P–Cu 6.0 per nm² at 2.23 Å, In–Se 6.0 per nm² at 2.76 Å", "structure": {"cell_A": [[5.754, 0.0, 0.0], [0.0, 5.754, 0.0], [0.0, 0.0, 57.6]], "symbols": "Cu Se Se Cd Ge Se Se Cu Cu Se Se Cd Ge Se Se Cu Cu Se Se Cd Ge Se Se Cu Cu Se Se Cd Ge Se Se Cu In P P In In P P In In P P In In P P In In P P In In P P In In P P In In P P In", "substrate_atoms": 32, "positions_from_the_learned_potential_A": [[2.88, 0.01, 6.88], [1.17, 4.33, 6.93], [4.6, 1.44, 6.94], [2.87, 2.88, 8.39], [5.75, 5.75, 8.46], [4.41, 4.42, 9.95], [1.34, 1.33, 9.95], [5.75, 2.88, 11.2], [2.88, 5.75, 11.2], [4.2, 1.55, 12.46], [1.55, 4.2, 12.46], [0.0, 0.0, 13.96], [2.88, 2.88, 13.96], [1.55, 1.55, 15.46], [4.2, 4.2, 15.46], [2.88, 0.0, 16.72], [0.0, 2.88, 16.72], [1.33, 4.43, 17.98], [4.43, 1.33, 17.98], [2.88, 2.88, 19.48], [0.0, 0.0, 19.48], [4.43, 4.43, 20.97], [1.33, 1.33, 20.97], [0.0, 2.88, 22.23], [2.88, 0.0, 22.22], [4.19, 1.56, 23.49], [1.57, 4.19, 23.49], [5.75, 5.75, 24.91], [2.88, 2.87, 25.0], [1.45, 1.59, 26.46], [4.31, 4.16, 26.45], [0.0, 2.88, 27.98], [5.75, 2.87, 50.72], [4.08, 4.56, 50.46], [1.69, 1.19, 50.47], [0.01, 5.75, 48.88], [2.88, 2.88, 48.88], [4.32, 1.44, 47.35], [1.44, 4.31, 47.35], [0.0, 2.87, 45.85], [2.88, 5.75, 45.85], [4.32, 4.31, 44.34], [1.44, 1.44, 44.34], [0.0, 5.75, 42.83], [2.88, 2.87, 42.83], [4.32, 1.44, 41.32], [1.44, 4.31, 41.32], [0.0, 2.87, 39.81], [2.88, 5.75, 39.81], [4.32, 4.31, 38.3], [1.44, 1.44, 38.3], [0.0, 5.75, 36.79], [2.88, 2.87, 36.79], [4.32, 1.44, 35.28], [1.44, 4.31, 35.28], [0.0, 2.87, 33.77], [2.88, 5.75, 33.77], [4.31, 4.31, 32.27], [1.46, 1.45, 32.27], [0.0, 0.0, 30.79], [2.88, 2.88, 30.72], [4.48, 1.55, 29.24], [1.28, 4.21, 29.24], [2.88, 0.0, 28.18]], "relaxed_positions_A": [[2.88, 0.01, 6.88], [1.17, 4.33, 6.93], [4.6, 1.44, 6.94], [2.87, 2.88, 8.39], [5.75, 5.75, 8.46], [4.41, 4.42, 9.95], [1.34, 1.33, 9.95], [5.75, 2.88, 11.2], [2.88, 5.75, 11.2], [4.2, 1.55, 12.46], [1.55, 4.2, 12.46], [0.0, 0.0, 13.96], [2.88, 2.88, 13.96], [1.55, 1.55, 15.46], [4.2, 4.2, 15.46], [2.88, 0.0, 16.72], [0.0, 2.88, 16.72], [1.33, 4.43, 17.98], [4.43, 1.33, 17.98], [2.88, 2.88, 19.48], [0.0, 0.0, 19.48], [4.43, 4.43, 20.97], [1.33, 1.33, 20.97], [0.0, 2.88, 22.23], [2.88, 0.0, 22.23], [4.19, 1.56, 23.48], [1.56, 4.2, 23.48], [5.75, 5.75, 24.93], [2.88, 2.88, 25.01], [1.44, 1.59, 26.46], [4.31, 4.16, 26.46], [0.0, 2.88, 27.99], [5.75, 2.87, 50.74], [4.08, 4.56, 50.48], [1.69, 1.2, 50.48], [0.0, 5.76, 48.89], [2.88, 2.88, 48.89], [4.32, 1.45, 47.37], [1.44, 4.31, 47.37], [0.0, 2.88, 45.87], [2.88, 5.75, 45.87], [4.32, 4.32, 44.36], [1.44, 1.44, 44.36], [0.0, 5.75, 42.85], [2.88, 2.88, 42.85], [4.32, 1.44, 41.34], [1.44, 4.32, 41.34], [0.0, 2.88, 39.83], [2.88, 5.75, 39.83], [4.32, 4.32, 38.32], [1.44, 1.44, 38.32], [0.0, 5.75, 36.81], [2.88, 2.88, 36.81], [4.32, 1.44, 35.3], [1.44, 4.32, 35.3], [0.0, 2.88, 33.78], [2.88, 5.75, 33.78], [4.3, 4.31, 32.28], [1.46, 1.45, 32.28], [0.0, 0.0, 30.81], [2.88, 2.88, 30.73], [4.48, 1.55, 29.24], [1.27, 4.21, 29.24], [2.88, 0.0, 28.2]], "largest_force_eV_per_A": 0.034}, "notes_on_the_results": {"known_limit": "Our DFT code often warns that a k-mesh, which is shifted off Γ, lacks the crystal's symmetry. For 107 bulk crystals with that warning, the HSE06 gaps were within 0.1 eV of VASP's. Its effect on the slabs is untested. ", "warnings": ["Cu₂CdGeSe₄'s bare levels, and so the dipole, are those of its partly filled plane, and may be far from a real surface's. So may the line-up, where the crystals hardly bond.", "InP's bare levels, and so the dipole, are those of its partly filled plane, and may be far from a real surface's. So may the line-up, where the crystals hardly bond.", "In r²SCAN's narrower gaps the two crystals' bands overlap, so charge that passes between them may make the offsets too small."]}, "run_times": ["structure search with the learned potential PET-MAD and D3 (64 atoms): 124 s on 16 vCPUs (AMD EPYC).", "r²SCAN+rVV10 potentials and edges of a bulk crystal in our DFT code, 2 runs (2 to 8 atoms): 13 to 15 s each on 16 vCPUs (AMD EPYC, Intel Xeon).", "HSE06 band edges of a bulk crystal in our DFT code, 2 runs (2 to 8 atoms): 19 s each on 16 vCPUs (AMD EPYC, Intel Xeon).", "r²SCAN+rVV10 relaxation of a slab in our DFT code, 5 runs (32 to 64 atoms): 44 to 626 s each on 16 vCPUs (Intel Xeon).", "r²SCAN+rVV10 single point of a slab in our DFT code, 5 runs (32 to 64 atoms): 19 to 146 s each on 16 vCPUs (Intel Xeon)."]}